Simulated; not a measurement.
{"formula": "PaO2I", "space_group": "Cmcm", "property": "orbital make-up of the electronic states", "method": {"name": "r²SCAN+rVV10, with Löwdin's projections of the states", "program": "our DFT code", "known_error": "In our tests on 61 crystals, our DFT code and VASP agreed within 0.05 eV on a centre and 1 point on a share nine times in ten, but another choice of orbitals often changes a share by 10 to 60% of itself, and typically moves a centre by 0.1 eV, or by 0.3 for an early metal's d and 0.7 for a metal's p."}, "notes": ["Our DFT code projects the states on free atoms' orbitals, made orthogonal by Löwdin's method, and our own script averages over energy, so counts and shares are approximate.", "A shell's centre is the mean energy of the middle 80% of its filled states, over all its element's atoms, and its marks are the means around their 10% and 90% points. Its count includes its share of the bonds, so a formally empty shell has one too.", "What a shell has below the lowest energy that is counted, as in the 2s bands of N, O and F, is left out, so its count can be short.", "Energies are from the valence-band top, and states are counted down to −12 eV. A shell may have gaps between its marks, so its centre is a mean and needn't be a level. Weight in a distant band can pull a mark far out, and the centre too.", "In reality the 5f states of Pa are much changed by spin–orbit coupling and by correlation, which are left out, so their figures are only a rough guide.", "The shares of the highest filled and the lowest empty state are means over any states that are degenerate with them. Those within 0.3 eV can differ, since a flatter band nearby can outweigh that state.", "The rest of the states lies in shells that aren't named, such as most elements' outer s, or in no orbital, as between the atoms. Most metals' empty p shells aren't projected on, so their neighbours' counts and shares take in part of that weight.", "The d shell of Pa is wide enough to take in part of the neighbours' states, so its weight in the filled states can be too high.", "These states are calculated without spin–orbit coupling, which would split I 5p.", "The remaining notes are on the crystal's structure and ground state.", "Few compounds of Pa have been made, so a missing competing phase is likelier than usual.", "Where empty 5f levels set the gap, that in r²SCAN+rVV10 can be far narrower than a hybrid functional's, and we haven't tested it against measurement.", "With spin–orbit coupling a gap in r²SCAN+rVV10 is usually too narrow, so it needn't be nearer the real one than the gap without."], "structure": {"cell": {"a": 4.172, "b": 22.058, "c": 4.097}, "sites": [["Pa", "4c", 0, 0.0707, 0.25], ["O", "4c", 0, 0.5712, 0.25], ["O", "4c", 0, 0.9666, 0.25], ["I", "4c", 0, 0.8186, 0.25]], "relaxed_in": "r²SCAN+rVV10", "starting_structure": "a guess, made by putting other elements into another crystal's structure, and relaxing or resizing it with learned potentials"}, "values": {"filled_shells": {"Pa 6d": {"electrons_per_atom": 1.7, "centre_eV": -4.33, "lower_mark_eV": -7.2, "upper_mark_eV": -1.8}, "Pa 5f": {"electrons_per_atom": 1.5, "centre_eV": -3.07, "lower_mark_eV": -4.8, "upper_mark_eV": -1.1}, "O 2p": {"electrons_per_atom": 4.5, "centre_eV": -3.78, "lower_mark_eV": -5.3, "upper_mark_eV": -2.4}, "I 5p": {"electrons_per_atom": 5.2, "centre_eV": -1.3, "lower_mark_eV": -2.5, "upper_mark_eV": -0.4}}, "shares_within_0.3_eV_of_the_valence_band_top_percent": {"I 5p": 89, "Pa 6d": 5, "Pa 5f": 4, "O 2p": 1, "the rest": 1}, "shares_within_0.3_eV_of_the_conduction_band_bottom_percent": {"Pa 5f": 97, "I 5p": 1, "Pa 6d": 1}, "shares_of_the_highest_filled_state_percent": {"I 5p": 88, "Pa 5f": 6, "Pa 6d": 4, "O 2p": 1}, "shares_of_the_lowest_empty_state_percent": {"Pa 5f": 100}}, "ground_state": {"method": "r²SCAN+rVV10", "program": "our DFT code", "energy_above_hull_meV_per_atom": 0, "magnetic_order": "none"}, "run_times": {"this_property": ["Our DFT code, r²SCAN+rVV10 single point with density of states (8 atoms, 6×6×6 k-mesh, 14×14×14 k-mesh for the density of states): 80 s on 16 vCPUs (Intel Xeon)."]}}